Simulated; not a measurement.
{"subject": "Segregation of B to the Σ5 (310)[001] symmetric tilt boundary of Cu (fcc)", "series": ["Guests at the Σ5 (310)[001] symmetric tilt boundary of Cu (fcc), in which the guest changes", "B at the grain boundaries of Cu (fcc), in which the boundary changes", "B at the Σ5 (310)[001] symmetric tilt boundary of fcc metals, in which the host changes"], "method": "Plane-wave PAW r²SCAN, at a cutoff of 450 eV, with no spin–orbit coupling, zero-point energy or entropy. The periodic cell has 160 sites and one guest for every 0.81 nm² of the boundary, 9.1 Å from its images. Its size is fixed, and its second boundary, whose atoms are held, is 11.6 Å away. The learned potential PET-MAD proposed forms at the boundary from 54 starts. r²SCAN relaxed 6 of those forms, mostly the likeliest to be lowest. The perfect crystal, in a cell of 108 sites, was searched likewise. The starts had the guest both on sites and in holes, and an atom that it replaces goes to the perfect crystal. A guest beside a vacancy wasn't tried, and a large one may lie lower there. Relaxations ran to 0.015 eV/Å, looser than the program's default, on 4 k-points with a Gaussian smearing of 0.25 eV. Each energy is a single point on 32 k-points, at a smearing of 0.15 eV, with a search for lower electronic states, extrapolated to no smearing. In those the program solves a few k-points and interpolates to the rest, which isn't its default, and the search's trials take a coarser mesh. The other cells' meshes are about as dense. The other methods are such single points on r²SCAN's lowest structures, scaled to their own volume of Cu: PBEsol (360 eV, lengths × 0.9964) and RPBE (360 eV, lengths × 1.0269). Neighbours are an element's atoms up to 1.25 times as far as its nearest. A segregation energy is a form's energy less that of the guest's lowest form in the perfect crystal, so a negative one means that the boundary binds it. Whether the guest would dissolve or precipitate isn't tested.", "known_errors": "In our tests on 14 cases in metals, twice the area moved the lowest segregation energy by 0.04 eV on average (6% of the mean size, and at most 0.20 eV), and the change in the work of separation by 0.05 eV on average (5% of the mean size, and at most 0.39 eV). Harder searches on other potentials found a form over 0.05 eV lower, in the bulk or at the boundary, in none of 40 random cases, and on the faces in 1 of 40.", "lab_check": "This sort missed its lab check, of segregation energies in metals. Differences between guests' enthalpies in one metal were off by 0.43 eV, or 139% of their measured size. The median of three of our higher-energy boundaries stood for a polycrystal. Ours is the lowest site's energy at 0 K, while a measurement is made hot, and averages over many sites.", "clean_boundary": {"method": "r²SCAN", "crystal": "fcc", "sigma": 5, "disorientation_deg": 36.87, "energy_J_m2": 0.972, "excess_volume_A": 0.33, "work_of_separation_J_m2": 2.82, "roomiest_hole_radius_A": 2.03, "roomiest_hole_radius_in_the_bulk_A": 1.79, "repeat_in_coincidence_cells": 1, "found_by": "A search of 1,189 trials on interatomic potentials, ranked by the learned PET-MAD, varied the grains' slide, the boundary's number of atoms and its repeat, at the crystal's composition. r²SCAN relaxed the lowest candidates, and this is the lowest of those that ended soundly, or the simplest that ties with it."}, "in_the_perfect_crystal": [{"form": "interstitial", "r²SCAN": {"nearest_site_of_the_clean_cell_A": 1.79, "guest_to_neighbours_A": {"Cu": [1.94, 1.94, 1.94, 1.94, 1.94, 1.94]}, "guest_Voronoi_volume_A3": 7.3, "largest_move_of_the_host_A": 0.15, "guest_Bader_charge_e": -0.25}}, {"form": "in place of Cu", "r²SCAN": {"site_without_the_guest": {"neighbours": "12 Cu at a mean 2.53 Å", "Voronoi_volume_A3": 11.4}, "guest_to_neighbours_A": {"Cu": [2.45, 2.45, 2.45, 2.46, 2.46, 2.46, 2.47, 2.47, 2.47, 2.47, 2.47, 2.48]}, "guest_Voronoi_volume_A3": 10.6, "largest_move_of_the_host_A": 0.07, "guest_Bader_charge_e": -0.37, "above_the_lowest_eV": 0.14}}], "at_the_boundary": [{"form": "interstitial, on the plane", "such_places_per_nm2": 4.95, "r²SCAN": {"nearest_site_of_the_clean_cell_A": 1.96, "guest_to_neighbours_A": {"Cu": [2.1, 2.1, 2.16, 2.17, 2.17, 2.18, 2.18, 2.35, 2.35]}, "guest_Voronoi_volume_A3": 8.4, "largest_move_of_the_host_A": 0.16, "guest_Bader_charge_e": -0.36, "segregation_energy_eV": -1.65}}, {"form": "interstitial, on the plane", "such_places_per_nm2": 4.95, "r²SCAN": {"nearest_site_of_the_clean_cell_A": 1.78, "guest_to_neighbours_A": {"Cu": [2.0, 2.0, 2.0, 2.03, 2.03, 2.15, 2.15]}, "guest_Voronoi_volume_A3": 7.8, "largest_move_of_the_host_A": 0.22, "guest_Bader_charge_e": -0.35, "segregation_energy_eV": -1.19}}, {"form": "interstitial, 1.3 Å from the plane", "such_places_per_nm2": 9.89, "r²SCAN": {"nearest_site_of_the_clean_cell_A": 1.38, "guest_to_neighbours_A": {"Cu": [1.99, 2.09, 2.1, 2.1, 2.1, 2.4, 2.4, 2.43, 2.44]}, "guest_Voronoi_volume_A3": 8.5, "largest_move_of_the_host_A": 0.61, "guest_Bader_charge_e": -0.31, "segregation_energy_eV": -1.09}}, {"form": "in place of Cu, on the plane (the tightest site)", "such_places_per_nm2": 4.95, "r²SCAN": {"site_without_the_guest": {"neighbours": "10 Cu at a mean 2.47 Å", "Voronoi_volume_A3": 11.4}, "guest_to_neighbours_A": {"Cu": [2.23, 2.23, 2.23, 2.24, 2.24, 2.24, 2.43, 2.43, 2.52, 2.54]}, "guest_Voronoi_volume_A3": 9.5, "largest_move_of_the_host_A": 0.24, "guest_Bader_charge_e": -0.4, "segregation_energy_eV": -0.85}}, {"form": "in place of Cu, 1.1 Å from the plane", "such_places_per_nm2": 9.89, "r²SCAN": {"site_without_the_guest": {"neighbours": "10 Cu at a mean 2.49 Å", "Voronoi_volume_A3": 11.9}, "guest_off_that_site_A": 0.31, "guest_to_neighbours_A": {"Cu": [2.1, 2.1, 2.27, 2.28, 2.28, 2.28, 2.29, 2.36]}, "guest_Voronoi_volume_A3": 9.9, "largest_move_of_the_host_A": 0.45, "guest_Bader_charge_e": -0.34, "segregation_energy_eV": -0.79}}, {"form": "in place of Cu, 2.1 Å from the plane", "such_places_per_nm2": 9.89, "r²SCAN": {"site_without_the_guest": {"neighbours": "12 Cu at a mean 2.56 Å", "Voronoi_volume_A3": 11.8}, "guest_off_that_site_A": 0.38, "guest_to_neighbours_A": {"Cu": [2.16, 2.16, 2.22, 2.23, 2.31, 2.33, 2.37, 2.38, 2.59, 2.61]}, "guest_Voronoi_volume_A3": 9.7, "largest_move_of_the_host_A": 0.62, "guest_Bader_charge_e": -0.33, "segregation_energy_eV": -0.38}}], "lowest_form": {"segregation_energy_eV": {"r²SCAN": -1.65, "PBEsol": -1.72, "RPBE": -1.3}, "agreement": "The methods agree on the sign. In r²SCAN, PBEsol and RPBE the boundary binds the guest. They span 0.42 eV, or 24% of the largest."}, "cohesion": {"method": "The cell is parted at the weakest cut that was found for the clean boundary (others may be as weak) by 13 Å of vacuum, with a dipole correction, and relaxed. The change in the work of separation is the guest's energy on the faces less that in its lowest form at the boundary (Rice and Wang's measure), so a positive one strengthens it and a negative one embrittles it. This is ideal brittle parting, with no plasticity, and it matters only as far as the guest gathers there. r²SCAN relaxed 3 of the potential's forms on the faces.", "lab_check": "This sort passed its lab check, of the sign of a guest's effect on cohesion in metals. Most of those measurements are loose, and the size of the change is unchecked.", "with_the_guest_in_its_lowest_form_on_or_just_under_either_face": {"form": "added, 0.2 Å beneath the outermost plane of a face", "r²SCAN": {"guest_to_neighbours_A": {"Cu": [2.03, 2.06, 2.06, 2.11, 2.22, 2.22]}, "largest_move_of_the_host_A": 0.35, "guest_Bader_charge_e": -0.32, "change_in_work_function_eV": 0.13, "segregation_energy_eV": -1.1}, "change_in_work_of_separation_eV_per_guest": {"r²SCAN": 0.55, "PBEsol": 0.63, "RPBE": 0.57}, "at_this_coverage": {"r²SCAN": {"J_m2": 0.11, "percent_of_the_clean_work": 3.9}}, "agreement": "The methods agree on the sign. In r²SCAN, PBEsol and RPBE it raises the work of separation of the boundary. They span 0.08 eV, or 13% of the largest."}, "with_the_guest_left_where_that_cut_finds_it": "the same form"}, "structure": {"about": "The lowest form at the boundary, relaxed in r²SCAN, in Å, from the guest outwards. The boundary is normal to z.", "cell": [[7.151, 5.654, 0.0], [-7.151, 5.654, 0.0], [0.0, 0.0, 23.268]], "atoms": "B 0.00 0.00 0.00; Cu 0.00 1.21 1.71; Cu 0.00 1.21 -1.72; Cu 0.00 -2.16 -0.02; Cu -1.74 -0.56 1.16; Cu 1.75 -0.56 1.16; Cu 1.75 -0.56 -1.17; Cu -1.75 -0.57 -1.17; Cu -1.65 1.67 -0.01; Cu 1.65 1.67 0.00; Cu 0.00 -1.13 2.77; Cu 0.00 -1.13 -2.78; Cu 0.00 3.65 0.00; Cu 1.80 0.64 3.32; Cu -1.81 0.64 3.32; Cu 1.80 0.63 -3.33; Cu -1.81 0.63 -3.33; Cu 1.80 -2.79 2.11; Cu -1.80 -2.79 2.12; Cu 1.80 -2.79 -2.12; Cu -1.80 -2.79 -2.12; Cu -1.80 2.90 2.11; Cu 1.80 2.90 2.11; Cu 1.80 2.90 -2.11; Cu -1.80 2.90 -2.11; Cu -3.54 1.18 1.53; Cu 3.54 1.19 1.53; Cu 3.54 1.19 -1.54; Cu -3.54 1.19 -1.54; Cu 3.63 -2.17 0.00; Cu -3.63 -2.17 -0.01; Cu 1.80 -3.96 -0.01; Cu -1.80 -3.95 0.00; Cu 0.00 2.34 3.87; Cu 0.00 2.33 -3.88; Cu -3.56 -1.10 2.70; Cu 3.56 -1.10 2.71; Cu 3.56 -1.10 -2.71; Cu -3.56 -1.10 -2.71; Cu 0.00 -4.47 1.55; Cu 0.00 -4.47 -1.56; Cu 0.00 0.06 4.99; Cu 0.00 0.06 -4.99; Cu 1.79 -1.66 4.40; Cu -1.79 -1.66 4.40; Cu 1.79 -1.66 -4.41; Cu -1.80 -1.66 -4.41; Cu 0.00 -3.36 3.83; Cu 0.00 -3.37 -3.84; Cu 0.00 4.54 2.69; Cu 0.00 4.54 -2.70; Cu 5.33 -0.53 -1.15; Cu 5.34 -0.53 1.15; Cu -5.34 -0.53 1.15; Cu -5.34 -0.53 -1.15; Cu -3.58 2.31 3.83; Cu 3.58 2.31 3.83; Cu 3.57 2.31 -3.84; Cu -3.58 2.31 -3.84; Cu 1.79 1.75 5.56; Cu -1.80 1.75 5.56; Cu 1.79 1.75 -5.56; Cu -1.80 1.75 -5.56; Cu 3.58 0.04 4.99; Cu -3.58 0.05 4.99; Cu 3.58 0.04 -4.99; Cu -3.58 0.04 -4.99; Cu -1.79 4.00 4.40; Cu 1.79 4.00 4.40; Cu 1.79 4.00 -4.40; Cu -1.80 4.00 -4.41; Cu 5.35 0.62 3.29; Cu -5.35 0.62 3.29; Cu 5.35 0.62 -3.29; Cu -5.35 0.62 -3.29; Cu 0.00 -2.22 6.09; Cu -0.01 -2.22 -6.10; Cu 1.78 -0.52 6.67; Cu -1.79 -0.52 6.67; Cu 1.78 -0.52 -6.67; Cu -1.79 -0.52 -6.67; Cu 0.00 3.44 6.11; Cu 1.78 -3.91 5.54; Cu -1.79 -3.91 5.54; Cu -0.01 3.44 -6.12; Cu 1.78 -3.91 -5.55; Cu -1.79 -3.91 -5.55; Cu 0.00 1.18 7.25; Cu 0.00 1.18 -7.25; Cu 3.57 -2.22 6.10; Cu -3.58 -2.22 6.10; Cu 3.57 -2.22 -6.11; Cu -3.58 -2.22 -6.11; Cu 0.00 -5.62 4.97; Cu 0.00 -5.62 -4.97; Cu 3.57 1.18 7.25; Cu -3.58 1.18 7.25; Cu 3.57 1.18 -7.26; Cu -3.58 1.18 -7.25; Cu -0.01 -1.11 8.34; Cu -0.01 -1.11 -8.35; Cu 1.78 -2.78 7.80; Cu -1.79 -2.78 7.80; Cu 1.78 -2.78 -7.81; Cu -1.79 -2.78 -7.81; Cu 1.79 2.87 7.81; Cu -1.79 2.87 7.81; Cu 0.00 -4.48 7.24; Cu 1.79 2.87 -7.82; Cu -0.01 -4.48 -7.25; Cu -1.80 2.87 -7.82; Cu 5.36 -0.52 6.66; Cu 5.36 -0.52 -6.67; Cu -5.37 -0.52 6.67; Cu -5.37 -0.52 -6.67; Cu 1.78 0.63 8.93; Cu -1.79 0.63 8.93; Cu 1.78 0.63 -8.94; Cu -1.79 0.64 -8.94; Cu 3.57 -1.11 8.34; Cu -3.58 -1.11 8.34; Cu 3.57 -1.11 -8.35; Cu -3.58 -1.11 -8.35; Cu 0.00 4.55 8.35; Cu -0.01 4.55 -8.35; Cu 0.00 2.30 9.53; Cu -0.01 2.30 -9.54; Cu -0.01 -3.36 9.53; Cu -0.01 -3.36 -9.54; Cu 1.78 -1.66 10.07; Cu -1.80 -1.66 10.07; Cu 1.78 -1.66 -10.07; Cu -1.80 -1.66 -10.07; Cu 5.36 0.63 8.93; Cu 3.57 2.29 9.53; Cu 5.36 0.63 -8.94; Cu -5.37 0.63 8.93; Cu -3.58 2.30 9.53; Cu 3.57 2.29 -9.54; Cu -5.37 0.63 -8.93; Cu -3.58 2.29 -9.54; Cu -0.01 0.07 10.48; Cu -0.01 0.07 -10.49; Cu 1.78 4.00 10.07; Cu -1.79 4.00 10.07; Cu 1.78 4.00 -10.07; Cu -1.79 4.00 -10.07; Cu 3.57 0.07 10.48; Cu -3.58 0.07 10.48; Cu 3.57 0.07 -10.49; Cu -3.58 0.07 -10.49; Cu -0.01 -2.17 11.63; Cu -0.01 -5.59 10.48; Cu 1.78 1.65 11.63; Cu -0.01 -5.59 -10.49; Cu -1.80 1.65 11.63; Cu -0.01 3.49 11.63; Cu 3.57 -2.17 11.63; Cu -3.58 -2.17 11.63; Cu 1.78 -4.00 11.63; Cu -1.79 -4.00 11.63"}, "run_times": ["relaxations with the learned potential PET-MAD, which propose the guest's sites, 3 runs (108 to 160 atoms): 211 to 439 s each on 16 vCPUs (AMD EPYC).", "r²SCAN relaxation, 15 runs (108 to 161 atoms): 95 to 415 s each on 8 vCPUs (AMD EPYC).", "r²SCAN single point, with a search for lower electronic states, in the DFT code (108 atoms): 354 s on 16 vCPUs (AMD EPYC).", "r²SCAN single point, with a search for lower electronic states, in the DFT code, 11 runs (109 to 161 atoms): 45 to 87 s each on one H200.", "r²SCAN single point, with a search for lower electronic states, in the DFT code (108 atoms): 37 s on one H100.", "PBEsol stresses of the perfect crystal, for its lattice, in the DFT code (1 atoms): 4 s on 16 vCPUs (AMD EPYC).", "PBEsol single point, with a search for lower electronic states, in the DFT code, 2 runs (108 to 109 atoms): 319 to 553 s each on 8 vCPUs (AMD EPYC).", "RPBE stresses of the perfect crystal, for its lattice, in the DFT code (1 atoms): 5 s on 16 vCPUs (AMD EPYC).", "RPBE single point, with a search for lower electronic states, in the DFT code, 2 runs (108 to 109 atoms): 466 to 573 s each on 8 vCPUs (AMD EPYC).", "PBEsol single point, with a search for lower electronic states, in the DFT code, 2 runs (161 atoms): 25 to 34 s each on one H200.", "PBEsol single point, with a search for lower electronic states, in the DFT code (160 atoms): 26 s on one H100.", "RPBE single point, with a search for lower electronic states, in the DFT code, 3 runs (160 to 161 atoms): 26 to 37 s each on one H200.", "r²SCAN relaxation (160 atoms): 147 s on 16 vCPUs (AMD EPYC).", "r²SCAN relaxation, 2 runs (160 to 161 atoms): 14 to 17 s each on one H100.", "r²SCAN relaxation, 3 runs (160 atoms): 12 to 23 s each on one H200.", "PBEsol single point, with a search for lower electronic states, in the DFT code (160 atoms): 970 s on 16 vCPUs (AMD EPYC).", "RPBE single point, with a search for lower electronic states, in the DFT code (160 atoms): 917 s on 16 vCPUs (AMD EPYC)."]}